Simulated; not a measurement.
{"series": "Wet etching of Si(SiH₃)₃–Cl by water", "what_changes": "the number of explicit waters", "about": "These values are gathered from the members' own records, and the series may have further members that aren't given here. A pair of members is compared in the methods that have both. The methods disagree on it if two put it in opposite orders, each by more than any stated margin, and it's otherwise too close to tell if one is within that margin. Signs are counted likewise. A percentage is null where the mean size is within the margin. Agreement between methods doesn't show that they're right.", "quantities": [{"quantity": "the free-energy barrier at 25 °C, in kJ/mol, as the largest rise from the separate reactants, their complex or an intermediate", "methods_and_checks": ["Each cluster is a free molecule, whose name gives the bond that breaks after a dash, or as atoms 1 and 2 of its SMILES, and one step's rate isn't a film's etch rate. The functionals' values are def2-TZVPD single points by PySCF 2.15.1, in SMD water unless another continuum is named, on B3LYP-D4's structures, which a learned potential proposed, and with B3LYP-D4's vibrations. Any CCSD(T) is Psi4 1.11's DLPNO, with MP2's correction to the basis limit and ωB97M-V's solvation. The separate reactants are the cluster alone, and the etchant with its waters, each at 1 mol/L but for water, which is pure. Every method's barrier is along the path whose top is the lowest found by ωB97M-V, though it may start from a minimum beside that path, and every method's highest free energy is on that same path, which needn't be the lowest by the other methods. These calculations missed their check against measurements. ωB97M-V's barriers are 13 kJ/mol (17%) off on average for molecules in water, and order 49 of 53 clearly different pairs rightly, but its differences are about as far off as the measured ones are large. Against films' etch rates it's 27 kJ/mol (30%) off for Si, Ge and their compounds, and 44 (54%) too low for metals' oxides. It orders only 24 of 35 clear pairs of films rightly, and wrongly makes nitride faster than silica in dilute HF, and Ge slower than Si in H₂O₂."], "members": [{"member": "no further water molecules", "note": "Direct.", "ωB97M-V": 104.5, "PBE0-D3(BJ)": 107.0, "r²SCAN-D4": 103.2, "LC-ωPBE-D3(BJ)": 113.4, "CCSD(T)": 114.4, "ωB97M-V in C-PCM": 104.5}, {"member": "1 further water molecule", "note": "Direct. Its record lists a doubt.", "ωB97M-V": 84.3, "PBE0-D3(BJ)": 88.4, "r²SCAN-D4": 82.5, "LC-ωPBE-D3(BJ)": 89.8, "CCSD(T)": 98.6, "ωB97M-V in C-PCM": 82.7}, {"member": "2 further water molecules", "note": "Associative.", "ωB97M-V": 30.8, "PBE0-D3(BJ)": 31.5, "r²SCAN-D4": 27.2, "LC-ωPBE-D3(BJ)": 33.1, "CCSD(T)": 48.1, "ωB97M-V in C-PCM": 32.8}, {"member": "3 further water molecules", "note": "Associative.", "ωB97M-V": 24.9, "PBE0-D3(BJ)": 28.2, "r²SCAN-D4": 27.2, "LC-ωPBE-D3(BJ)": 26.0, "CCSD(T)": 39.2, "ωB97M-V in C-PCM": 28.9}, {"member": "4 further water molecules", "note": "Associative.", "ωB97M-V": 27.8, "PBE0-D3(BJ)": 33.7, "r²SCAN-D4": 31.9, "LC-ωPBE-D3(BJ)": 31.6, "ωB97M-V in C-PCM": 35.0}, {"member": "6 further water molecules", "note": "Direct.", "ωB97M-V": 31.7, "PBE0-D3(BJ)": 34.5, "r²SCAN-D4": 33.9, "LC-ωPBE-D3(BJ)": 31.1, "ωB97M-V in C-PCM": 41.3}], "agreement": {"margin": 4.0, "all methods": {"on_each_member's_sign": {"agree": 6, "disagree": 0}, "on_each_pair's_order": {"agree": 10, "disagree": 0, "too_close_to_tell": 5}}, "PBE0-D3(BJ) against ωB97M-V": {"on_each_member's_sign": {"agree": 6, "disagree": 0}, "on_each_pair's_order": {"agree": 10, "disagree": 0, "too_close_to_tell": 5}, "mean_difference": 3.22, "mean_absolute_difference_as_percent_of_the_mean_size": 6.3, "mean_absolute_difference_in_changes_between_members_as_percent_of_their_mean_size": 5.5}, "r²SCAN-D4 against ωB97M-V": {"on_each_member's_sign": {"agree": 6, "disagree": 0}, "on_each_pair's_order": {"agree": 10, "disagree": 0, "too_close_to_tell": 5}, "mean_difference": 0.317, "mean_absolute_difference_as_percent_of_the_mean_size": 5.0, "mean_absolute_difference_in_changes_between_members_as_percent_of_their_mean_size": 9.6}, "LC-ωPBE-D3(BJ) against ωB97M-V": {"on_each_member's_sign": {"agree": 6, "disagree": 0}, "on_each_pair's_order": {"agree": 11, "disagree": 0, "too_close_to_tell": 4}, "mean_difference": 3.5, "mean_absolute_difference_as_percent_of_the_mean_size": 7.3, "mean_absolute_difference_in_changes_between_members_as_percent_of_their_mean_size": 10.9}, "ωB97M-V in C-PCM against ωB97M-V": {"on_each_member's_sign": {"agree": 6, "disagree": 0}, "on_each_pair's_order": {"agree": 10, "disagree": 0, "too_close_to_tell": 5}, "mean_difference": 3.53, "mean_absolute_difference_as_percent_of_the_mean_size": 8.0, "mean_absolute_difference_in_changes_between_members_as_percent_of_their_mean_size": 14.0}, "CCSD(T) against ωB97M-V": {"on_each_member's_sign": {"agree": 4, "disagree": 0}, "on_each_pair's_order": {"agree": 6, "disagree": 0}, "mean_difference": 14.0, "mean_absolute_difference_as_percent_of_the_mean_size": 22.8, "mean_absolute_difference_in_changes_between_members_as_percent_of_their_mean_size": 7.6}}}, {"quantity": "the path's highest free energy above the separate reactants at 25 °C, in kJ/mol", "methods_and_checks": ["Each cluster is a free molecule, whose name gives the bond that breaks after a dash, or as atoms 1 and 2 of its SMILES, and one step's rate isn't a film's etch rate. The functionals' values are def2-TZVPD single points by PySCF 2.15.1, in SMD water unless another continuum is named, on B3LYP-D4's structures, which a learned potential proposed, and with B3LYP-D4's vibrations. Any CCSD(T) is Psi4 1.11's DLPNO, with MP2's correction to the basis limit and ωB97M-V's solvation. The separate reactants are the cluster alone, and the etchant with its waters, each at 1 mol/L but for water, which is pure. Every method's barrier is along the path whose top is the lowest found by ωB97M-V, though it may start from a minimum beside that path, and every method's highest free energy is on that same path, which needn't be the lowest by the other methods. These calculations missed their check against measurements. ωB97M-V's barriers are 13 kJ/mol (17%) off on average for molecules in water, and order 49 of 53 clearly different pairs rightly, but its differences are about as far off as the measured ones are large. Against films' etch rates it's 27 kJ/mol (30%) off for Si, Ge and their compounds, and 44 (54%) too low for metals' oxides. It orders only 24 of 35 clear pairs of films rightly, and wrongly makes nitride faster than silica in dilute HF, and Ge slower than Si in H₂O₂."], "members": [{"member": "no further water molecules", "ωB97M-V": 104.5, "PBE0-D3(BJ)": 107.0, "r²SCAN-D4": 103.2, "LC-ωPBE-D3(BJ)": 113.4, "CCSD(T)": 114.4, "ωB97M-V in C-PCM": 104.5}, {"member": "1 further water molecule", "ωB97M-V": 84.3, "PBE0-D3(BJ)": 88.4, "r²SCAN-D4": 82.5, "LC-ωPBE-D3(BJ)": 89.8, "CCSD(T)": 98.6, "ωB97M-V in C-PCM": 82.7}, {"member": "2 further water molecules", "ωB97M-V": 30.8, "PBE0-D3(BJ)": 31.5, "r²SCAN-D4": 27.2, "LC-ωPBE-D3(BJ)": 33.1, "CCSD(T)": 48.1, "ωB97M-V in C-PCM": 32.8}, {"member": "3 further water molecules", "ωB97M-V": 24.9, "PBE0-D3(BJ)": 28.2, "r²SCAN-D4": 27.2, "LC-ωPBE-D3(BJ)": 26.0, "CCSD(T)": 39.2, "ωB97M-V in C-PCM": 28.9}, {"member": "4 further water molecules", "ωB97M-V": 27.8, "PBE0-D3(BJ)": 33.7, "r²SCAN-D4": 31.9, "LC-ωPBE-D3(BJ)": 31.6, "ωB97M-V in C-PCM": 35.0}, {"member": "6 further water molecules", "ωB97M-V": 31.7, "PBE0-D3(BJ)": 34.5, "r²SCAN-D4": 33.9, "LC-ωPBE-D3(BJ)": 31.1, "ωB97M-V in C-PCM": 41.3}], "agreement": {"margin": 4.0, "all methods": {"on_each_member's_sign": {"agree": 6, "disagree": 0}, "on_each_pair's_order": {"agree": 10, "disagree": 0, "too_close_to_tell": 5}}, "PBE0-D3(BJ) against ωB97M-V": {"on_each_member's_sign": {"agree": 6, "disagree": 0}, "on_each_pair's_order": {"agree": 10, "disagree": 0, "too_close_to_tell": 5}, "mean_difference": 3.22, "mean_absolute_difference_as_percent_of_the_mean_size": 6.3, "mean_absolute_difference_in_changes_between_members_as_percent_of_their_mean_size": 5.5}, "r²SCAN-D4 against ωB97M-V": {"on_each_member's_sign": {"agree": 6, "disagree": 0}, "on_each_pair's_order": {"agree": 10, "disagree": 0, "too_close_to_tell": 5}, "mean_difference": 0.317, "mean_absolute_difference_as_percent_of_the_mean_size": 5.0, "mean_absolute_difference_in_changes_between_members_as_percent_of_their_mean_size": 9.6}, "LC-ωPBE-D3(BJ) against ωB97M-V": {"on_each_member's_sign": {"agree": 6, "disagree": 0}, "on_each_pair's_order": {"agree": 11, "disagree": 0, "too_close_to_tell": 4}, "mean_difference": 3.5, "mean_absolute_difference_as_percent_of_the_mean_size": 7.3, "mean_absolute_difference_in_changes_between_members_as_percent_of_their_mean_size": 10.9}, "ωB97M-V in C-PCM against ωB97M-V": {"on_each_member's_sign": {"agree": 6, "disagree": 0}, "on_each_pair's_order": {"agree": 10, "disagree": 0, "too_close_to_tell": 5}, "mean_difference": 3.53, "mean_absolute_difference_as_percent_of_the_mean_size": 8.0, "mean_absolute_difference_in_changes_between_members_as_percent_of_their_mean_size": 14.0}, "CCSD(T) against ωB97M-V": {"on_each_member's_sign": {"agree": 4, "disagree": 0}, "on_each_pair's_order": {"agree": 6, "disagree": 0}, "mean_difference": 14.0, "mean_absolute_difference_as_percent_of_the_mean_size": 22.8, "mean_absolute_difference_in_changes_between_members_as_percent_of_their_mean_size": 7.6}}}]}